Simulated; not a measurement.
{"series": "Competing phases: perovskite BaTiO₃ with 4 La for Ba and 4 M for Ti in 8 formula units, with its cations in a quasi-random order, stress-free", "what_changes": "M", "about": "These values are gathered from the members' own records, and the series may have further members that aren't given here. A pair of members is compared in the methods that have both. The methods disagree on it if two put it in opposite orders, each by more than any stated margin, and it's otherwise too close to tell if one is within that margin. Signs are counted likewise. A percentage is null where the mean size is within the margin. Agreement between methods doesn't show that they're right.", "quantities": [{"quantity": "its energy over the compounds into which it could split, in meV per formula unit", "methods_and_checks": ["DFT in VASP at 0 K, in small ordered cells, from structures that the learned potential PET-MAD proposed. Each functional has its own relaxations, but for HSE06, which is on the r²SCAN+rVV10 structures. For such cells it has no check against measurements. A doped cell is one arrangement in one shape of cell, either of which can decide the sign of a change."], "members": [{"member": "Al", "note": "As the cell repeats, its added La and Al atoms form an endless network of sites under 4 Å apart.", "r²SCAN+rVV10": 175.2, "PBEsol": 155.1, "LDA": 148.3, "HSE06": 172.6}, {"member": "Ga", "note": "As the cell repeats, its added La and Ga atoms form an endless network of sites under 4 Å apart.", "r²SCAN+rVV10": 49.3, "PBEsol": 55.4, "LDA": 40.2, "HSE06": 59.6}, {"member": "Sc", "note": "As the cell repeats, its added La and Sc atoms form an endless network of sites under 4 Å apart.", "r²SCAN+rVV10": 55.7, "PBEsol": 72.2, "LDA": 66.6, "HSE06": 61.9}], "agreement": {"margin": 1.5, "all methods": {"on_each_member's_sign": {"agree": 3, "disagree": 0}, "on_each_pair's_order": {"agree": 3, "disagree": 0}}, "PBEsol against r²SCAN+rVV10": {"on_each_member's_sign": {"agree": 3, "disagree": 0}, "on_each_pair's_order": {"agree": 3, "disagree": 0}, "mean_difference": 0.833, "mean_absolute_difference_as_percent_of_the_mean_size": 15.2, "mean_absolute_difference_in_changes_between_members_as_percent_of_their_mean_size": 29.1}, "LDA against r²SCAN+rVV10": {"on_each_member's_sign": {"agree": 3, "disagree": 0}, "on_each_pair's_order": {"agree": 3, "disagree": 0}, "mean_difference": -8.37, "mean_absolute_difference_as_percent_of_the_mean_size": 16.7, "mean_absolute_difference_in_changes_between_members_as_percent_of_their_mean_size": 30.0}, "HSE06 against r²SCAN+rVV10": {"on_each_member's_sign": {"agree": 3, "disagree": 0}, "on_each_pair's_order": {"agree": 3, "disagree": 0}, "mean_difference": 4.63, "mean_absolute_difference_as_percent_of_the_mean_size": 6.8, "mean_absolute_difference_in_changes_between_members_as_percent_of_their_mean_size": 10.2}}}]}